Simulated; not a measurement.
{"formula": "Ba4BiSbO8", "space_group": "Cmmm", "property": "band gap", "method": {"name": "HSE06, without phonons or spin–orbit coupling, but for the values that name the coupling", "program": "dft", "known_error": "In our tests on 56 compounds of Tl, Pb or Bi, HSE06 without spin–orbit coupling missed the measured gap by 0.5 eV on average, and was usually too wide."}, "notes": ["The change that spin–orbit coupling makes to the gap is from HSE06 made self-consistent with it.", "In our tests on 16 gaps under 4 eV, HSE06 with the coupling was 0.2 eV narrower than measured on average, and it can be 1 eV narrower in an ionic crystal.", "Coordinates of k are in the reciprocal axes of the conventional cell."], "structure": {"cell": {"a": 6.031, "b": 13.495, "c": 6.089}, "sites": [["Ba", "4i", 0, 0.355, 0], ["Ba", "4j", 0, 0.1482, 0.5], ["Bi", "2a", 0, 0, 0], ["Sb", "2c", 0.5, 0, 0.5], ["O", "4i", 0, 0.1721, 0], ["O", "4j", 0, 0.3488, 0.5], ["O", "8o", 0.2647, 0, 0.2723]], "relaxed_in": "r²SCAN", "starting_structure": "a guess, made by putting other elements into another crystal's structure, and relaxing or resizing it with learned potentials"}, "values": {"band_gap_eV": 2.69, "gap_type": "indirect", "valence_top_at": "zone-boundary point k = (0.5, 0.5, 0.5)", "conduction_bottom_at": "zone-boundary point k = (0, 0, 0.5)", "least_direct_gap_eV": 3.23, "least_direct_gap_at": "zone-boundary point k = (0, 0, 0.5)", "band_gap_with_spin_orbit_eV": 2.47, "least_direct_gap_with_spin_orbit_eV": 3.02}, "ground_state": {"method": "r²SCAN", "program": "dft", "energy_above_hull_meV_per_atom": 5, "band_gap_eV": 2.12, "band_gap_with_spin_orbit_eV": 1.92, "magnetic_order": "none"}, "run_times": {"this_property": ["HSE06 single point with band energies, 2 runs (14 atoms): 12 s (36 k-points, bands at 4 k-points) and 14 s (3×3×3 k-mesh, bands at 2 k-points) on 16 vCPUs (AMD EPYC).", "HSE06+SOC single point with band energies (14 atoms, 3×3×3 k-mesh, bands at 2 k-points): 86 s on 16 vCPUs (AMD EPYC).", "Together these used 30 vCPU-minutes."]}}